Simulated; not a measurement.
{"reaction": "Mo(CH2CHCH2)4 + SiH4 → Mo(CH2CHCH2)3(SiH3) + CH3CHCH2", "what": "Silylation in the gas: the SiH3 of SiH4 takes the place of CH2CHCH2 on Mo, and that leaves with its H.", "abbreviations": {"CH2CHCH2": "allyl"}, "about": "One reaction of two uncharged molecules in the gas. The first is a precursor for atomic layer or chemical vapour deposition, a fragment of one or the product of its earlier exchanges, and the other a co-reactant, etchant, by-product or radical that it may meet. Such reactions run where doses overlap, and are only analogues of those on a surface. The reaction was listed by rule, so the same pair may react faster in another way, and its molecules may never have been made. Each is taken as a monomer, though some, such as BH3 and many of Al's, dimerise. Formulas show which atoms are joined, and no multiple bonds.", "method": {"program": "PySCF 2.15.1, in Gaussian basis sets with density fitting. Elements beyond Kr have scalar-relativistic core potentials, and lighter ones no relativity.", "search": "The learned potential OrbMol-v2 searched each molecule's shapes, conformers and spins. It sought the path from random guesses with the bonds half made, and by drawing the free molecules together, and followed each saddle down on both sides. Isomers of one complex are taken to interconvert freely.", "structures": "The lowest few forms of each molecule and the lowest path's saddles were relaxed in ωB97X-D3(BJ), in def2-TZVP with def2-SVP on C and H. So were that path's intermediates, and the reactants' complex and the deepest one where the potential binds them by over 34 kJ/mol, in one whole spin. That functional also gave the harmonic vibrations (by finite differences), the dipoles, the Mayer bond orders and the Hirshfeld charges, whose free atoms are spherical, spin-restricted Hartree–Fock ones.", "energies": "Single points on those structures in def2-TZVPD, with no counterpoise correction. ωB97M-V is the main method, and each molecule has the spin that is lowest in it. Open shells are unrestricted, and so is a singlet saddle, pair's complex or molecule with a partly filled d shell, where ωB97X-D3(BJ) finds that lower. Those states were tested for stability only in that functional, from which the others start. The d⁰ molecules of Cr, Ru and Os were tested too, unless a doubt says otherwise, but are taken as open shells only where all four functionals prefer that by 8 kJ/mol or more, since exact exchange favours it. Other singlet molecules are restricted and untested. r²SCAN has no exact exchange, and usually puts barriers too low. Spin–orbit coupling is left out, but for the levels of free O, OH and halogen atoms, which are from separate first-order PBE0 runs in our DFT code.", "thermal_terms": "Ideal gases at 1 bar, of rigid rotors with unscaled harmonic vibrations, each in one conformer. The entropy of modes under about 100 cm⁻¹ is damped by Grimme's formula. All the methods share these terms.", "rates": "Transition-state theory from the free reactants over each saddle, with Eckart's tunnelling. That is in series with their meeting, as hard spheres 5 Å across, and with the products' parting, by detailed balance with such a meeting (or for a single product, with its falling apart at kT/h). They're forward rates, in the limit of high pressure, with any complex in a steady state. An error of 10 kJ/mol changes one eightfold at 300 °C. The shared entropies' error can be tenfold too, and isn't in the spread."}, "known_errors": ["Against measurements on small molecules, ωB97M-V missed three of our five marks. Its reaction enthalpies are off by 7 kJ/mol on average (8%) in 27 cases with no transition metal, which passed, and by 20 (24%) in 14 with one, which missed. Its 16 rates of abstraction are off threefold on average, which passed. Its 12 other rates are off twentyfold, and their changes between like cases by 106%, which missed. The worst are its only two of transition metals: Ti(NMe2)4 with NH3 is ten million times too slow, for no known reason, and Fe(CO)4 with H2, which changes spin, 20,000 times too fast. Its 20 activation energies are off by 7 kJ/mol (42%), which missed. In that order CCSD(T), which lacks that Ti case, is off by 6%, 16%, elevenfold, eightfold and 21%. Four more cases have no calculated rate. Nearly all the rates are of silanes and germanes, and none is of Mo, W, Ru, Rh or Ir, nor of an exchange between centres, a silylation, an addition to an oxo or a transfer of O.", "In 47 random cases with a rate, most of them small, a separate search from other random starts gave one over ten times higher in 1 (2%), by 300,000 times, and over ten times lower in 2.", "DFT refines only the potential's lowest saddle for a stage, unless that fails. "], "molecules": {"Mo(CH2CHCH2)4": {"spin": "singlet", "reacting_bonds": ["Mo–C 2.29 Å, order 0.52; summed over that group's 3 donor atoms, 1.93"], "charges_e": ["Mo +0.48"], "dipole_D": 0.01, "symmetry_number": 4}, "SiH4": {"spin": "singlet", "reacting_bonds": ["H–Si 1.48 Å, order 0.96"], "dipole_D": 0.0, "symmetry_number": 12}, "Mo(CH2CHCH2)3(SiH3)": {"spin": "singlet", "reacting_bonds": ["Mo–Si 2.53 Å, order 0.78"], "charges_e": ["Mo +0.45"], "dipole_D": 2.36, "symmetry_number": 1}, "CH3CHCH2": {"spin": "singlet", "reacting_bonds": ["H–C 1.10 Å, order 0.96"], "dipole_D": 0.39, "symmetry_number": 1}}, "reaction_enthalpy_at_298_K_kJ_mol": {"ωB97M-V": 1.5, "PW6B95-D3(BJ)": 6.3, "PBE0-D3(BJ)": -9.0, "r²SCAN-D4": 6.6, "range": "15.6 kJ/mol, of values near zero", "signs": "differ"}, "of_which_zero_point_kJ_mol": -1.2, "reaction_entropy_at_298_K_J_mol_K": 74.0, "ωB97M-V_reaction_free_energy_at_1_bar_kJ_mol": {"100 °C": -25.6, "200 °C": -32.2, "300 °C": -38.7, "400 °C": -45.0}, "paths": [{"whole_spin": "singlet", "tries": 176, "path": "The lowest found. A lower one may exist.", "stages": [{"saddle_between": "the reactants' complex and the products' complex, by descents on the potential, whose saddle is like this one", "imaginary_mode_cm-1": "704i", "enthalpy_over_the_free_reactants_at_298_K_kJ_mol": {"ωB97M-V": 104.8, "PW6B95-D3(BJ)": 101.3, "PBE0-D3(BJ)": 85.8, "r²SCAN-D4": 99.3, "range": "19.0 kJ/mol, 19% of their mean size", "signs": "agree"}, "of_which_zero_point_kJ_mol": 4.1, "entropy_at_298_K_J_mol_K": -127.2, "parting": ["Mo–C 2.41 Å, order 0.74; summed over that group's 3 donor atoms, 0.78", "H–Si 1.79 Å, order 0.29"], "forming": ["Mo–Si 2.59 Å, order 0.66", "H–C 1.68 Å, order 0.18"], "other_bonds_between_the_two": ["Mo–H 1.69 Å, order 0.46", "C–Si 2.61 Å, order 0.16"], "charge_on_the_first_reactants_atoms_e": 0.11, "structure_Å": "Mo 0.00 0.00 0.00; C -2.14 -2.47 -3.03; H -1.20 -2.93 -3.35; H -3.06 -3.04 -3.21; C -2.17 -1.26 -2.45; H -3.14 -0.85 -2.17; C -0.97 -0.42 -2.17; H -0.10 -0.89 -2.65; H -1.12 0.58 -2.61; C 1.74 -0.12 1.54; H 2.74 0.11 1.17; H 1.66 -1.07 2.08; C 0.91 0.97 1.86; H 1.29 1.99 1.73; C -0.47 0.84 2.14; H -0.84 0.00 2.73; H -0.99 1.78 2.32; C 1.59 0.77 -1.50; H 2.65 0.52 -1.35; H 1.20 0.49 -2.48; C 1.07 1.85 -0.78; H 1.74 2.35 -0.08; C -0.32 2.15 -0.73; H -0.92 2.16 -1.64; H -0.59 2.94 -0.02; C 1.14 -1.97 -0.60; H 1.33 -2.15 -1.67; H 2.03 -2.01 0.02; C -0.13 -2.28 -0.10; H -0.89 -2.59 -0.82; C -0.56 -1.89 1.19; H 0.09 -2.00 2.05; H -1.62 -2.04 1.41; Si -2.43 0.80 0.41; H -3.18 -0.10 1.32; H -1.54 -0.40 -0.58; H -2.57 2.17 0.97; H -3.25 0.89 -0.84"}]}], "rates": {"°C": [100, 200, 300, 400], "log10_rate_constant_cm3_per_molecule_and_s": {"ωB97M-V": [-27.7, -24.5, -22.4, -20.9], "PW6B95-D3(BJ)": [-27.2, -24.1, -22.1, -20.6], "PBE0-D3(BJ)": [-25.0, -22.4, -20.7, -19.4], "r²SCAN-D4": [-26.9, -23.9, -21.9, -20.5], "range": [2.7, 2.1, 1.7, 1.5]}, "ωB97M-V_log10_chance_per_collision": [-18.3, -15.2, -13.1, -11.6], "ωB97M-V_limited_at_300_°C_by": "a saddle", "ωB97M-V_tunnelling_factor_at_the_highest_saddle": [1.4, 1.2, 1.1, 1.1]}, "doubts": ["Some of these results are doubtful; see the notes after them."], "notes_on_the_results": {"doubts": ["On the potential the singlet saddle's descent towards the reactants stops in a strained form, about 91 kJ/mol over them. The way between the two wasn't sought, so the barrier may be higher."]}, "run_times": ["search over shapes, conformers and spins, with the learned potential OrbMol-v2, 2 runs (29 to 33 atoms): 248 to 501 s each on 16 vCPUs (AMD EPYC).", "ωB97X-D3(BJ) relaxations and vibrations, and single points in four functionals, in PySCF, 2 runs (29 to 33 atoms): 3,839 to 7,921 s each on 16 vCPUs (AMD EPYC, Intel Xeon).", "search over shapes, conformers and spins, with the learned potential OrbMol-v2, 2 runs (5 to 9 atoms): 13 to 29 s each on 4 vCPUs (AMD EPYC, Intel Xeon).", "ωB97X-D3(BJ) relaxations and vibrations, and single points in four functionals, in PySCF, 2 runs (5 to 9 atoms): 24 to 117 s each on 4 vCPUs (AMD EPYC).", "search for a reaction's path, with the learned potential OrbMol-v2, 2 runs (38 atoms): 3,358 to 3,572 s each on 16 vCPUs (AMD EPYC).", "ωB97X-D3(BJ) saddle search and vibrations, and single points in four functionals, in PySCF (38 atoms): 6,159 s on 16 vCPUs (AMD EPYC)."]}